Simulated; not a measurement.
{"reaction": "Ir(acac)(cod) + Zn(C2H5)2 → Ir(C2H5)(cod) + Zn(C2H5)(acac)", "what": "Exchange of ligands in the gas: acac on Ir changes places with C2H5 on the Zn of Zn(C2H5)2.", "abbreviations": {"acac": "acetylacetonate, C5H7O2", "cod": "1,5-cyclooctadiene, C8H12"}, "about": "One reaction of two uncharged molecules in the gas. The first is a precursor for atomic layer or chemical vapour deposition, a fragment of one or the product of its earlier exchanges, and the other a co-reactant, etchant, by-product or radical that it may meet. Such reactions run where doses overlap, and are only analogues of those on a surface. The reaction was listed by rule, so the same pair may react faster in another way, and its molecules may never have been made. Each is taken as a monomer, though some, such as BH3 and many of Al's, dimerise. Formulas show which atoms are joined, and no multiple bonds.", "method": {"program": "PySCF 2.15.1, in Gaussian basis sets with density fitting. Elements beyond Kr have scalar-relativistic core potentials, and lighter ones no relativity.", "search": "The learned potential OrbMol-v2 searched each molecule's shapes, conformers and spins. It sought the path from random guesses with the bonds half made, and by drawing the free molecules together, and followed each saddle down on both sides. Isomers of one complex are taken to interconvert freely.", "structures": "The lowest few forms of each molecule and the lowest path's saddles were relaxed in ωB97X-D3(BJ), in def2-TZVP with def2-SVP on C and H. So were that path's intermediates, and the reactants' complex and the deepest one where the potential binds them by over 34 kJ/mol, in one whole spin. That functional also gave the harmonic vibrations (by finite differences), the dipoles, the Mayer bond orders and the Hirshfeld charges, whose free atoms are spherical, spin-restricted Hartree–Fock ones.", "energies": "Single points on those structures in def2-TZVPD, with no counterpoise correction. ωB97M-V is the main method, and each molecule has the spin that is lowest in it. Open shells are unrestricted, and so is a singlet saddle, pair's complex or molecule with a partly filled d shell, where ωB97X-D3(BJ) finds that lower. Those states were tested for stability only in that functional, from which the others start. The d⁰ molecules of Cr, Ru and Os were tested too, unless a doubt says otherwise, but are taken as open shells only where all four functionals prefer that by 8 kJ/mol or more, since exact exchange favours it. Other singlet molecules are restricted and untested. r²SCAN has no exact exchange, and usually puts barriers too low. Spin–orbit coupling is left out, but for the levels of free O, OH and halogen atoms, which are from separate first-order PBE0 runs in our DFT code.", "thermal_terms": "Ideal gases at 1 bar, of rigid rotors with unscaled harmonic vibrations, each in one conformer. The entropy of modes under about 100 cm⁻¹ is damped by Grimme's formula. All the methods share these terms."}, "known_errors": ["Against measurements on small molecules, ωB97M-V missed three of our five marks. Its reaction enthalpies are off by 7 kJ/mol on average (8%) in 27 cases with no transition metal, which passed, and by 20 (24%) in 14 with one, which missed. Its 16 rates of abstraction are off threefold on average, which passed. Its 12 other rates are off twentyfold, and their changes between like cases by 106%, which missed. The worst are its only two of transition metals: Ti(NMe2)4 with NH3 is ten million times too slow, for no known reason, and Fe(CO)4 with H2, which changes spin, 20,000 times too fast. Its 20 activation energies are off by 7 kJ/mol (42%), which missed. In that order CCSD(T), which lacks that Ti case, is off by 6%, 16%, elevenfold, eightfold and 21%. Four more cases have no calculated rate. Nearly all the rates are of silanes and germanes, and none is of Mo, W, Ru, Rh or Ir, nor of an exchange between centres, a silylation, an addition to an oxo or a transfer of O.", "In 47 random cases with a rate, most of them small, a separate search from other random starts gave one over ten times higher in 1 (2%), by 300,000 times, and over ten times lower in 2.", "DFT refines only the potential's lowest saddle for a stage, unless that fails. "], "molecules": {"Ir(acac)(cod)": {"spin": "singlet", "reacting_bonds": ["Ir–O 2.06 Å, order 0.44; summed over that group's 2 donor atoms, 0.87"], "charges_e": ["Ir +0.20"], "dipole_D": 1.87, "symmetry_number": 2}, "Zn(C2H5)2": {"spin": "singlet", "reacting_bonds": ["Zn–C 1.96 Å, order 0.97"], "charges_e": ["Zn +0.48"], "dipole_D": 0.13, "symmetry_number": 2}, "Ir(C2H5)(cod)": {"spin": "singlet", "reacting_bonds": ["Ir–C 2.07 Å, order 0.83"], "charges_e": ["Ir +0.11"], "dipole_D": 0.8, "symmetry_number": 1}, "Zn(C2H5)(acac)": {"spin": "singlet", "reacting_bonds": ["Zn–O 1.95 Å, order 0.51; summed over that group's 2 donor atoms, 1.01"], "charges_e": ["Zn +0.51"], "dipole_D": 3.21, "symmetry_number": 1}}, "reaction_enthalpy_at_298_K_kJ_mol": {"ωB97M-V": 41.6, "PW6B95-D3(BJ)": 36.2, "PBE0-D3(BJ)": 36.9, "r²SCAN-D4": 38.6, "range": "5.4 kJ/mol, 14% of their mean size", "signs": "agree"}, "of_which_zero_point_kJ_mol": -6.2, "reaction_entropy_at_298_K_J_mol_K": 10.8, "ωB97M-V_reaction_free_energy_at_1_bar_kJ_mol": {"100 °C": 37.4, "200 °C": 36.1, "300 °C": 34.6, "400 °C": 33.1}, "paths": [{"whole_spin": "singlet", "tries": 380, "path": "The lowest found, which DFT didn't confirm whole, so it has no rate. A lower one may exist.", "another_search": "Those tries were in two searches, of which the other found no path.", "stages": [{"no_saddle_in_DFT": "The potential has one between the reactants' complex and the products' complex. Its run crashed, or ran out of time or memory."}], "lowest_complexes_found": [{"what": "the products' complex", "enthalpy_over_the_free_reactants_at_298_K_kJ_mol": {"ωB97M-V": -100.2, "PW6B95-D3(BJ)": -100.6, "PBE0-D3(BJ)": -102.0, "r²SCAN-D4": -103.5, "range": "3.3 kJ/mol, 3% of their mean size", "signs": "agree"}, "entropy_at_298_K_J_mol_K": -195.6, "parting": ["Ir–O 3.92 Å, order 0.00", "Zn–C 2.88 Å, order 0.15"], "forming": ["Ir–C 2.10 Å, order 0.84", "Zn–O 1.95 Å, order 0.52; summed over that group's 2 donor atoms, 1.00"], "other_bonds_between_the_two": ["Ir–Zn 2.39 Å, order 0.65", "Ir–C 2.14 Å, order 0.66", "Ir–H 2.28 Å, order 0.14"], "charge_on_the_first_reactants_atoms_e": -0.21}, {"what": "the reactants' complex", "enthalpy_over_the_free_reactants_at_298_K_kJ_mol": {"ωB97M-V": -42.6, "PW6B95-D3(BJ)": -47.8, "PBE0-D3(BJ)": -41.1, "r²SCAN-D4": -46.6, "range": "6.7 kJ/mol, 15% of their mean size", "signs": "agree"}, "entropy_at_298_K_J_mol_K": -193.7, "parting": ["Ir–O 2.05 Å, order 0.47; summed over that group's 2 donor atoms, 0.93", "Zn–C 1.98 Å, order 0.98"], "forming": ["Ir–C 3.83 Å, order 0.00", "Zn–O 3.20 Å, order 0.00"], "other_bonds_between_the_two": ["Ir–Zn 2.88 Å, order 0.15"], "charge_on_the_first_reactants_atoms_e": 0.15}]}], "run_times": ["search over shapes, conformers and spins, with the learned potential OrbMol-v2, 2 runs (28 to 35 atoms): 185 to 264 s each on 16 vCPUs (AMD EPYC).", "ωB97X-D3(BJ) relaxations and vibrations, and single points in four functionals, in PySCF (35 atoms): 6,619 s on 16 vCPUs (AMD EPYC).", "search over shapes, conformers and spins, with the learned potential OrbMol-v2, 2 runs (15 to 22 atoms): 30 to 74 s each on 4 vCPUs (AMD EPYC).", "ωB97X-D3(BJ) relaxations and vibrations, and single points in four functionals, in PySCF, 3 runs (15 to 28 atoms): 303 to 3,914 s each on 8 vCPUs (AMD EPYC).", "search for a reaction's path, with the learned potential OrbMol-v2 (50 atoms): 4,054 s on 16 vCPUs (AMD EPYC).", "ωB97X-D3(BJ) relaxation of a complex, its vibrations, and single points in four functionals, in PySCF, 4 runs (50 atoms): 19,617 to 29,594 s each on 32 vCPUs (AMD EPYC, Intel Xeon).", "search for a reaction's path, with the learned potential OrbMol-v2 (50 atoms): 8,648 s on 32 vCPUs (AMD EPYC).", "a saddle search in PySCF, with no result as it passed its time limit: 60,004 s on 32 vCPUs (Intel Xeon).", "a saddle search in PySCF, with no result as it passed its time limit: 60,004 s on 60 vCPUs (AMD EPYC)."]}